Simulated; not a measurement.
{"formula": "CmH2Br", "space_group": "R-3m", "property": "Bader charges", "method": {"name": "r²SCAN+rVV10, with Bader's analysis of the density", "program": "our DFT code", "known_error": "In our tests on over 100 crystals, our DFT code's and VASP's mean charges of an element differed by 0.01 e in the median, and by about 0.3 e at most, in perchlorates, where our DFT code's match a calculation with all the electrons."}, "notes": ["A Bader charge is not an oxidation state: in a salt it's usually smaller, and in an alloy it also counts how the atoms share the space.", "Our own script averages the atoms' charges, and gives any maximum of the density on a bond between two like atoms of a non-metal or metalloid to those atoms.", "The values leave out spin–orbit coupling.", "The remaining notes are on the crystal's structure and ground state.", "Nearly all the compounds of Cm from which the hull is built are copies of like elements' compounds, so a missing competing phase is likelier than usual.", "The gap in r²SCAN+rVV10 is typically 20 to 30% too narrow, by our tests.", "r²SCAN+rVV10 can choose the wrong magnetic order, or give one to a crystal that really has none."], "values": {"mean_charges_e": {"Cm": 1.81, "H": -0.59, "Br": -0.62}, "mean_basin_volumes_Å3": {"Cm": 18.2, "H": 7.5, "Br": 32.9}}, "structure": {"cell": {"a": 3.836, "c": 31.094}, "sites": [["Cm", "6c", 0, 0, 0.114], ["H", "6c", 0, 0, 0.187], ["H", "6c", 0, 0, 0.4542], ["Br", "6c", 0, 0, 0.2827]], "relaxed_in": "r²SCAN+rVV10", "starting_structure": "a guess, made by putting other elements into another crystal's structure, with its cell estimated from like compounds, by learned potentials and a fit to DFT's volumes"}, "ground_state": {"method": "r²SCAN+rVV10", "program": "our DFT code", "energy_above_hull_meV_per_atom": 0, "magnetic_order": "antiferromagnetic"}, "run_times": {"this_property": ["Our DFT code, r²SCAN+rVV10 single point with Bader charges (16 atoms, 196 k-points, spin-polarised): 32 s on 16 vCPUs (Intel Xeon)."]}}